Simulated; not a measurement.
{"material": "P-3m1 Ge₂Sb₂Te₅(0001) on R-3m Bi₄Te₃(10-14)", "family": "junctions of semiconductors and insulators", "design": {"substrate": "Bi4Te3", "film": "Ge2Sb2Te5", "fit": 1}, "method": "One abrupt interface between two stoichiometric slabs in vacuum, at 0 K, with the film strained to the substrate. Indices are on the axes of each space group's standard setting. Each crystal was relaxed beforehand in r²SCAN+rVV10 in VASP. The learned potential PET-MAD ranked its faces and endings, and with D3 chose the arrangement, and but for magnetic metals and some other magnets set the film's thinning and inner displacements and each slab's far face, which DFT holds as they are. r²SCAN+rVV10 in our DFT code (PAW, 480 eV, dipole correction) relaxed up to 6 Å on each side of the interface, and the same atoms of each slab alone, for up to three pairs of endings. The values are those of the pair with the highest work of separation less the cost of its two cuts, which is the potential's less what the bare slabs gain in DFT. Band edges are those of the unstrained bulk crystals in HSE06, plus any spin–orbit shift, lined up by the atoms' potentials in each slab's middle, and followed to the interface along any field there. The spin–orbit shifts of Bi₄Te₃ and Ge₂Sb₂Te₅ are HSE06's own, on that build. They're how far the whole zone's edges move, against the mean potential, when the coupling is turned on. A bare slab's levels follow its field only until a band edge reaches the Fermi level, but the dipole follows it all the way, as the joined cell's levels do.", "check_against_measurements": {"summary": "The valence offsets were compared with published measurements on 103 pairs, whatever face was measured, and the conduction offsets on 40, many of them derived from measured gaps. They were 0.91 and 0.93 eV off (root mean square). Half of the valence offsets were within 0.38 eV, but 19 missed by over 1 eV, and the worst by 3.9 eV. Sorted afterwards, those with a face that is said to be made neutral by a partly filled plane, or with a warning of a field, did no better than predicting no change, and those with a gap of over 6 eV were about 1.2 eV off. The work and the dipole are unchecked. About a fifth of the library was added after this comparison: most of its magnets, ordered alloys and semimetals, every crystal of over 24 atoms, and those with Pr, Nd or a noble gas.", "properties": {"valence offset": {"bar": "missed, with a mean error in a change of 0.92 eV, against a bar of 0.35 and 1.76 for predicting no change", "least_change_taken_as_resolved": "0.95 eV"}, "conduction offset": {"bar": "missed, with a mean error in a change of 0.70 eV, against a bar of 0.35 and 1.42 for predicting no change", "least_change_taken_as_resolved": "0.95 eV"}}}, "known_limit": "Our DFT code often warns that a k-mesh, which is shifted off Γ, lacks the crystal's symmetry. For 107 bulk crystals with that warning, the HSE06 gaps were within 0.1 eV of VASP's. Its effect on the slabs is untested.", "warnings": ["Ge₂Sb₂Te₅ is a small ordered cell, which stands for a crystal whose mixed atoms are usually disordered. Its gap and band edges may differ from a random one's by a few tenths of an eV.", "Nothing tests how far the two crystals would react in time, or whether this interface could be grown. Other faces, endings or oxygen contents can give very different values."], "caution": "Some of these results are doubtful; see the notes after them.", "substrate": {"formula": "Bi4Te3", "space_group": "R-3m", "lattice_lengths_A": [4.454, 4.454, 42.672], "face": "(10-14)", "cells_in_the_ending": 1, "outer_planes_before_relaxing": "Bi, Te at 0.3 Å, Bi at 1.0 Å, Te at 1.5 Å", "on_the_relaxed_bare_face": "each element's outermost atom lies at a depth of 0.0 Å for Bi and 0.2 Å for Te", "hse06_gap_eV": null, "r2scan_rvv10_gap_without_spin_orbit_coupling_eV": 0.1, "spin_orbit_coupling_included": true, "bare_ionisation_energy_eV": null, "bare_electron_affinity_eV": null}, "film": {"formula": "Ge2Sb2Te5", "space_group": "P-3m1", "lattice_lengths_A": [4.243, 4.243, 17.33], "face": "(0001)", "cells_in_the_ending": 1, "outer_planes_before_relaxing": "Te, Sb at 1.7 Å", "on_the_relaxed_bare_face": "each element's outermost atom lies at a depth of 0.0 Å for Te, 1.6 Å for Sb and 5.2 Å for Ge", "note": "The lattice lengths are the unstrained crystal's, and the bare levels the strained film's.", "hse06_gap_eV": 0.3, "r2scan_rvv10_gap_without_spin_orbit_coupling_eV": 0.37, "spin_orbit_coupling_included": true, "bare_ionisation_energy_eV": 4.95, "bare_electron_affinity_eV": 4.64}, "fit": "4 cells of Ge₂Sb₂Te₅(0001) on 1 of Bi₄Te₃(10-14), with [11-20] along [1-210], in 67.4 Å² and 121 atoms; the film is strained by +5.0% and +2.9% in the plane and −3.7% along its normal", "values": {"valence_offset_eV": null, "conduction_offset_eV": null, "work_of_separation_J_per_m2": 0.33, "shortest_distance_across_A": 3.19, "interface_dipole_eV": 0.37, "alignment": null}, "standard_errors": {}, "definitions": {"valence_offset_eV": "The film's valence edge less the substrate's.", "conduction_offset_eV": "The film's conduction edge less the substrate's.", "work_of_separation_J_per_m2": "The energy to part the interface into two relaxed slabs, with the film still strained.", "shortest_distance_across_A": "The shortest distance between an atom of the substrate and one of the film.", "interface_dipole_eV": "How far joining raises the film's levels against the substrate's, from where a common vacuum level puts them."}, "search": ["the learned potential PET-MAD, with D3's dispersion, relaxed 32 placings, and has a work of separation of 0.36 J/m² for this one", "Bi₄Te₃ ends, before relaxing and in one cell of its face, in Bi, Te at 0.3 Å, Bi at 1.0 Å, Te at 1.5 Å", "Ge₂Sb₂Te₅ ends, before relaxing and in one cell of its face, in Te, Sb at 1.7 Å"], "other_endings": [], "bonding": "shortest distance across 3.19 Å (Te–Bi, the film's atom first); contacts within 1.17 times their covalent radii and 0.7 Å of both atoms' shortest: Te–Bi 3.0 per nm² at 3.19 Å", "structure": {"cell_A": [[4.454, 0.0, 0.0], [0.0, 15.125, 0.0], [0.0, 0.0, 71.68]], "symbols": "Bi Te Bi Te Bi Te Bi Bi Te Bi Te Bi Te Bi Bi Te Bi Te Bi Te Bi Bi Te Bi Te Bi Te Bi Bi Te Bi Te Bi Te Bi Bi Te Bi Te Bi Te Bi Bi Te Bi Te Bi Te Bi Te Sb Te Ge Te Ge Te Sb Te Te Sb Te Ge Te Ge Te Sb Te Te Sb Te Ge Te Ge Te Sb Te Te Sb Te Ge Te Ge Te Sb Te Te Sb Te Ge Te Ge Te Sb Te Te Sb Te Ge Te Ge Te Sb Te Te Sb Te Ge Te Ge Te Sb Te Te Sb Te Ge Te Ge Te Sb Te", "substrate_atoms": 49, "positions_from_the_learned_potential_A": [[2.23, 0.63, 7.23], [4.45, 2.68, 7.25], [2.22, 4.86, 8.32], [0.0, 7.0, 8.56], [2.22, 9.46, 9.28], [0.0, 11.48, 9.74], [2.23, 14.61, 10.01], [0.0, 1.41, 10.82], [2.23, 4.14, 11.17], [4.45, 6.24, 11.72], [2.23, 8.55, 12.21], [4.45, 10.89, 12.78], [2.23, 12.93, 13.41], [0.0, 0.67, 13.74], [2.23, 2.65, 14.39], [4.45, 5.52, 14.72], [2.23, 7.55, 15.35], [4.45, 9.88, 15.88], [2.23, 12.2, 16.41], [0.0, 14.24, 17.04], [2.23, 1.98, 17.37], [4.45, 3.96, 18.02], [2.23, 6.83, 18.35], [0.0, 8.87, 18.98], [2.23, 11.19, 19.51], [4.45, 13.52, 20.03], [2.23, 0.42, 20.67], [0.0, 3.29, 21.0], [2.23, 5.27, 21.65], [4.45, 8.14, 21.98], [2.23, 10.18, 22.61], [4.45, 12.5, 23.14], [2.23, 14.83, 23.66], [0.0, 1.73, 24.29], [2.23, 4.6, 24.62], [4.45, 6.59, 25.27], [2.23, 9.46, 25.6], [0.0, 11.49, 26.24], [2.23, 13.77, 26.9], [4.45, 0.95, 27.33], [2.23, 3.04, 27.87], [4.44, 5.99, 28.27], [2.21, 7.97, 28.98], [4.45, 10.85, 29.27], [2.24, 12.89, 29.88], [4.44, 0.09, 30.31], [2.26, 2.41, 30.76], [0.01, 4.5, 31.25], [2.25, 6.79, 31.82], [2.28, 6.85, 64.45], [4.34, 5.55, 62.82], [0.06, 8.15, 60.86], [2.01, 6.85, 59.21], [0.07, 5.66, 57.51], [4.25, 8.12, 55.84], [2.26, 6.91, 54.21], [4.33, 5.64, 52.26], [0.02, 8.19, 50.64], [2.24, 6.89, 47.72], [4.32, 5.59, 46.1], [0.03, 8.16, 44.15], [2.01, 6.85, 42.52], [0.07, 5.66, 40.82], [4.25, 8.12, 39.15], [2.26, 7.05, 37.46], [4.38, 5.64, 35.64], [0.05, 8.16, 33.66], [0.05, 10.63, 64.45], [2.12, 9.34, 62.82], [2.29, 11.93, 60.86], [4.24, 10.63, 59.21], [2.3, 9.44, 57.51], [2.02, 11.9, 55.84], [0.03, 10.69, 54.21], [2.1, 9.42, 52.26], [2.25, 11.98, 50.64], [0.02, 10.67, 47.72], [2.09, 9.37, 46.1], [2.26, 11.94, 44.15], [4.24, 10.63, 42.52], [2.3, 9.44, 40.82], [2.02, 11.9, 39.15], [0.1, 10.71, 37.37], [2.14, 9.53, 35.49], [2.3, 12.11, 33.74], [2.28, 14.41, 64.45], [4.34, 13.12, 62.82], [0.06, 0.59, 60.86], [2.01, 14.41, 59.21], [0.07, 13.22, 57.51], [4.25, 0.56, 55.84], [2.26, 14.48, 54.21], [4.33, 13.2, 52.26], [0.02, 0.63, 50.64], [2.24, 14.46, 47.72], [4.32, 13.15, 46.1], [0.03, 0.6, 44.15], [2.01, 14.41, 42.52], [0.07, 13.22, 40.82], [4.25, 0.56, 39.15], [2.31, 14.42, 37.48], [4.38, 13.29, 35.43], [0.04, 0.78, 33.97], [0.05, 3.07, 64.45], [2.12, 1.77, 62.82], [2.29, 4.37, 60.86], [4.24, 3.07, 59.21], [2.3, 1.88, 57.51], [2.02, 4.34, 55.84], [0.03, 3.13, 54.21], [2.1, 1.86, 52.26], [2.25, 4.41, 50.64], [0.02, 3.11, 47.72], [2.09, 1.81, 46.1], [2.26, 4.38, 44.15], [4.24, 3.07, 42.52], [2.3, 1.88, 40.82], [2.02, 4.34, 39.15], [0.04, 3.19, 37.53], [2.12, 1.84, 35.7], [2.23, 4.36, 34.13]], "relaxed_positions_A": [[2.23, 0.63, 7.23], [4.45, 2.68, 7.25], [2.22, 4.86, 8.32], [0.0, 7.0, 8.56], [2.22, 9.46, 9.28], [0.0, 11.48, 9.74], [2.23, 14.61, 10.01], [0.0, 1.41, 10.82], [2.23, 4.14, 11.17], [4.45, 6.24, 11.72], [2.23, 8.55, 12.21], [4.45, 10.89, 12.78], [2.23, 12.93, 13.41], [0.0, 0.67, 13.74], [2.23, 2.65, 14.39], [4.45, 5.52, 14.72], [2.23, 7.55, 15.35], [4.45, 9.88, 15.88], [2.23, 12.2, 16.41], [0.0, 14.24, 17.04], [2.23, 1.98, 17.37], [4.45, 3.96, 18.02], [2.23, 6.83, 18.35], [0.0, 8.87, 18.98], [2.23, 11.19, 19.51], [4.45, 13.52, 20.03], [2.23, 0.42, 20.67], [0.0, 3.29, 21.0], [2.23, 5.27, 21.65], [4.45, 8.14, 21.98], [2.23, 10.18, 22.61], [4.45, 12.5, 23.14], [2.23, 14.83, 23.66], [0.0, 1.73, 24.29], [2.23, 4.6, 24.62], [4.45, 6.59, 25.27], [2.23, 9.46, 25.6], [0.0, 11.49, 26.24], [2.19, 13.77, 26.91], [4.44, 0.95, 27.36], [2.21, 3.03, 27.89], [4.4, 5.99, 28.27], [2.17, 7.98, 28.96], [4.42, 10.86, 29.27], [2.26, 12.89, 29.86], [4.39, 0.07, 30.33], [2.29, 2.42, 30.78], [0.02, 4.47, 31.26], [2.29, 6.83, 31.8], [2.36, 6.92, 64.47], [4.43, 5.62, 62.84], [0.15, 8.22, 60.89], [2.1, 6.92, 59.23], [0.15, 5.73, 57.53], [4.33, 8.19, 55.86], [2.34, 6.98, 54.23], [4.41, 5.71, 52.29], [0.11, 8.26, 50.66], [2.32, 6.96, 47.74], [4.4, 5.66, 46.12], [0.11, 8.23, 44.17], [2.1, 6.92, 42.54], [0.15, 5.73, 40.85], [4.33, 8.19, 39.17], [2.34, 7.07, 37.54], [4.4, 5.74, 35.63], [0.06, 8.19, 33.64], [0.13, 10.7, 64.47], [2.2, 9.41, 62.84], [2.37, 12.0, 60.89], [4.32, 10.7, 59.23], [2.38, 9.51, 57.53], [2.1, 11.97, 55.86], [0.12, 10.76, 54.23], [2.19, 9.49, 52.29], [2.33, 12.05, 50.66], [0.1, 10.74, 47.74], [2.17, 9.44, 46.12], [2.34, 12.01, 44.17], [4.32, 10.7, 42.54], [2.38, 9.51, 40.85], [2.1, 11.97, 39.17], [0.22, 10.76, 37.45], [2.14, 9.59, 35.52], [2.36, 12.08, 33.82], [2.36, 14.48, 64.47], [4.43, 13.19, 62.84], [0.15, 0.66, 60.89], [2.1, 14.48, 59.23], [0.15, 13.29, 57.53], [4.33, 0.63, 55.86], [2.34, 14.55, 54.23], [4.41, 13.27, 52.29], [0.11, 0.7, 50.66], [2.32, 14.53, 47.74], [4.4, 13.22, 46.12], [0.11, 0.67, 44.17], [2.1, 14.48, 42.54], [0.15, 13.29, 40.85], [4.33, 0.63, 39.17], [2.41, 14.47, 37.52], [4.46, 13.32, 35.49], [0.16, 0.78, 33.98], [0.13, 3.14, 64.47], [2.2, 1.84, 62.84], [2.37, 4.44, 60.89], [4.32, 3.14, 59.23], [2.38, 1.95, 57.53], [2.1, 4.41, 55.86], [0.12, 3.2, 54.23], [2.19, 1.93, 52.29], [2.33, 4.48, 50.66], [0.1, 3.18, 47.74], [2.17, 1.88, 46.12], [2.34, 4.45, 44.17], [4.32, 3.14, 42.54], [2.38, 1.95, 40.85], [2.1, 4.41, 39.17], [0.13, 3.22, 37.57], [2.15, 1.9, 35.75], [2.27, 4.42, 34.14]], "largest_force_eV_per_A": 0.022}, "notes_on_the_results": {"warnings": ["Alone, the slab of Bi₄Te₃ has states deep in its gap, as a face that isn't fully reconstructed does. Its bare levels, the dipole and the work may therefore be far from a real surface's, and so may the line-up where the crystals hardly bond.", "Over the whole zone, and with spin–orbit coupling, HSE06 leaves Bi₄Te₃ next to no gap, so it has no band edges to line up.", "Spin–orbit coupling may close or invert Ge₂Sb₂Te₅'s gap, so its edges may be out by a few tenths of an eV.", "The comparison with measurements had no search of the whole zone, and took every spin–orbit shift from r²SCAN, so it doesn't test how the edges of Ge₂Sb₂Te₅ are found here."], "why_null": "Values of hse06_gap_eV, bare_ionisation_energy_eV, bare_electron_affinity_eV, valence_offset_eV, conduction_offset_eV and alignment that aren't known to be sound are left out."}, "run_times": ["structure search with the learned potential PET-MAD and D3 (121 atoms): 245 s on 16 vCPUs (AMD EPYC).", "r²SCAN+rVV10 potentials and edges of a bulk crystal in our DFT code, 2 runs (7 to 9 atoms): 6 to 9 s each on 16 vCPUs (AMD EPYC).", "HSE06 band edges of a bulk crystal in our DFT code, 2 runs (7 to 9 atoms): 14 to 17 s each on 16 vCPUs (AMD EPYC).", "r²SCAN+rVV10 relaxation of a slab in our DFT code, 3 runs (49 to 121 atoms): 136 to 991 s each on 16 vCPUs (Intel Xeon).", "r²SCAN+rVV10 single point of a slab in our DFT code, 3 runs (49 to 121 atoms): 88 to 381 s each on 16 vCPUs (Intel Xeon).", "HSE06 band edges of Bi₄Te₃, at listed points and over the zone, in our DFT code (7 atoms): 108 s on 16 vCPUs (AMD EPYC).", "HSE06 band edges of Bi₄Te₃ over the zone, without and with spin–orbit coupling, each started from r²SCAN, in our DFT code (7 atoms): 1,101 s on 16 vCPUs (Intel Xeon).", "HSE06 band edges of Ge₂Sb₂Te₅, at listed points and over the zone, in our DFT code (9 atoms): 21 s on 16 vCPUs (Intel Xeon).", "HSE06 band edges of Ge₂Sb₂Te₅ over the zone, without and with spin–orbit coupling, each started from r²SCAN, in our DFT code (9 atoms): 351 s on 16 vCPUs (Intel Xeon)."]}